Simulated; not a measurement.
{"formula": "SrPdIn2Ge", "space_group": "I4mm", "property": "orbital make-up of the electronic states", "method": {"name": "r²SCAN, with Löwdin's projections of the states", "program": "our DFT code", "known_error": "In our tests on 61 crystals, our DFT code and VASP agreed within 0.05 eV on a centre and 1 point on a share nine times in ten, but another choice of orbitals often changes a share by 10 to 60% of itself, and typically moves a centre by 0.1 eV, or by 0.3 for an early metal's d and 0.7 for a metal's p."}, "notes": ["Our DFT code projects the states on free atoms' orbitals, made orthogonal by Löwdin's method, and our own script averages over energy, so counts and shares are approximate.", "A shell's centre is the mean energy of the middle 80% of its filled states, over all its element's atoms, and its marks are the means around their 10% and 90% points. Its count includes its share of the bonds, so a formally empty shell has one too.", "Energies are from the Fermi level, and states are counted down to −12 eV, or −17 for In 5s, In 5p, Ge 4s and Ge 4p. A shell may have gaps between its marks, so its centre is a mean and needn't be a level. Weight in a distant band can pull a mark far out, and the centre too.", "Densities of states are of both spins, and are converged to about 5%, except beside narrow peaks and in dips. Those at the Fermi level are averaged over about 0.1 eV, so beside a steep edge they take in its tail.", "The rest of the states lies in shells that aren't named, such as most elements' outer s, or in no orbital, as between the atoms. Most metals' empty p shells aren't projected on, so their neighbours' counts and shares take in part of that weight.", "The empty d shell of Sr is projected on for the shares, and not for the counts.", "The d shell of Sr is wide enough to take in part of the neighbours' states, so its weight at the Fermi level can be too high.", "These states are calculated without spin–orbit coupling, which would split In 5p."], "structure": {"cell": {"a": 4.473, "c": 11.796}, "sites": [["Sr", "2a", 0, 0, 0], ["Pd", "2a", 0, 0, 0.3805], ["In", "4b", 0, 0.5, 0.2502], ["Ge", "2a", 0, 0, 0.5908]], "relaxed_in": "r²SCAN", "starting_structure": "a guess, made by putting other elements into another crystal's structure, and relaxing or resizing it with learned potentials"}, "values": {"filled_shells": {"Pd 4d": {"electrons_per_atom": 9.4, "centre_eV": -3.22, "lower_mark_eV": -4.3, "upper_mark_eV": -2.0}, "In 5s": {"electrons_per_atom": 1.2, "centre_eV": -5.61, "lower_mark_eV": -9.1, "upper_mark_eV": -1.4}, "In 5p": {"electrons_per_atom": 2.1, "centre_eV": -3.29, "lower_mark_eV": -8.2, "upper_mark_eV": -0.7}, "Ge 4s": {"electrons_per_atom": 1.5, "centre_eV": -8.34, "lower_mark_eV": -10.0, "upper_mark_eV": -3.7}, "Ge 4p": {"electrons_per_atom": 3.2, "centre_eV": -2.55, "lower_mark_eV": -5.9, "upper_mark_eV": -0.6}}, "states_at_the_fermi_level_per_eV_per_atom": 0.34, "mean_states_per_eV_per_atom_in_ranges_from_the_fermi_level": {"−1.5 to 0 eV": 0.44, "−0.3 to 0 eV": 0.34, "0 to 0.3 eV": 0.33, "0 to 1.5 eV": 0.3}, "shares_at_the_fermi_level_percent": {"In 5p": 29, "Ge 4p": 25, "Sr 4d": 16, "Pd 4d": 12, "In 5s": 11, "Ge 4s": 1, "the rest": 7}, "states_at_the_fermi_level_per_eV_per_atom_of_its_element": {"Sr 4d": 0.27, "Pd 4d": 0.2, "In 5s": 0.095, "In 5p": 0.25, "Ge 4s": 0.017, "Ge 4p": 0.42}}, "ground_state": {"method": "r²SCAN", "program": "our DFT code", "energy_above_hull_meV_per_atom": 0, "magnetic_order": "none"}, "notes_on_the_results": {"notes": ["Within 1.5 eV of the Fermi level the density of states, per eV and atom and averaged over about 0.1 eV, is highest (0.57) at −1.05 eV. Within 1.5 eV of the Fermi level it is lowest (0.24) at +1.45 eV."]}, "run_times": {"this_property": ["Our DFT code, r²SCAN single point with density of states, 2 runs (5 atoms, 9×9×9 k-mesh, 16×16×16 k-mesh for the density of states): 23 to 26 s each on 16 vCPUs (AMD EPYC).", "Of these, the runs added for the analysis of the shells (methods run: r²SCAN) used 6.1 vCPU-minutes.", "Of these, the runs added for the analysis of the Fermi level (methods run: r²SCAN) used 6.9 vCPU-minutes.", "A calculation may also rest on runs that weren't added for it."]}}